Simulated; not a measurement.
{"series": "added HF (4/3 for each (1×1) cell), on bare (-111) faces of the class: oxide", "what_changes": "the material, and with it the slab's cell and thickness", "about": "These values are gathered from the members' own records, and the series may have further members that aren't given here. A pair of members is compared in the methods that have both. The methods disagree on it if two put it in opposite orders, each by more than any stated margin, and it's otherwise too close to tell if one is within that margin. Signs are counted likewise. A percentage is null where the mean size is within the margin. Agreement between methods doesn't show that they're right.", "quantities": [{"quantity": "the mean energy of HF(g) → HF(surface, split or whole), in eV", "methods_and_checks": ["r²SCAN+rVV10, on the lowest structures that a search on learned potentials and DFT's relaxations found. A mean or a change counts from the starting surface. RPBE, rev-vdW-DF2 and HSE06 are single points on the r²SCAN+rVV10 structures and lattice, and of those only rev-vdW-DF2 has dispersion. The cell keeps the untreated lattice, so a modified layer can be strained. Energies have no zero-point, thermal or spin–orbit terms, and none is a barrier. These values haven't been checked against measurements."], "members": [{"member": "bare monoclinic HfO₂(-111), at 3.1 per nm²", "note": "Back bonds broken in the cell: 1. Added atoms that lie beneath a neighbour, other than H on N, O or a halogen: 0. Still whole: 0 of the 4 HF. A structure with no broken back bond, and no added atom beneath a neighbour, is within 0.01 eV for each added atom, which is too near to rank.", "r²SCAN+rVV10": -2.11, "RPBE": -1.4, "rev-vdW-DF2": -1.84, "HSE06": -1.84}, {"member": "bare monoclinic ZrO₂(-111), at 3.0 per nm²", "note": "Back bonds broken in the cell: 2. Added atoms that lie beneath a neighbour, other than H on N, O or a halogen: 0. Still whole: 0 of the 4 HF. New bonds among the surface's own atoms: 1 Zr–O. Formed, and still on the surface: 1 H₂O (1 bonded to an atom of the surface).", "r²SCAN+rVV10": -2.02, "RPBE": -1.28, "rev-vdW-DF2": -1.79, "HSE06": -1.69}], "agreement": {"margin": 0.03, "all methods": {"on_each_member's_sign": {"agree": 2, "disagree": 0}, "on_each_pair's_order": {"agree": 1, "disagree": 0}}, "RPBE against r²SCAN+rVV10": {"on_each_member's_sign": {"agree": 2, "disagree": 0}, "on_each_pair's_order": {"agree": 1, "disagree": 0}, "mean_difference": 0.725, "mean_absolute_difference_as_percent_of_the_mean_size": 35.1, "mean_absolute_difference_in_changes_between_members_as_percent_of_their_mean_size": 33.3}, "rev-vdW-DF2 against r²SCAN+rVV10": {"on_each_member's_sign": {"agree": 2, "disagree": 0}, "on_each_pair's_order": {"agree": 1, "disagree": 0}, "mean_difference": 0.25, "mean_absolute_difference_as_percent_of_the_mean_size": 12.1, "mean_absolute_difference_in_changes_between_members_as_percent_of_their_mean_size": 44.4}, "HSE06 against r²SCAN+rVV10": {"on_each_member's_sign": {"agree": 2, "disagree": 0}, "on_each_pair's_order": {"agree": 1, "disagree": 0}, "mean_difference": 0.3, "mean_absolute_difference_as_percent_of_the_mean_size": 14.5, "mean_absolute_difference_in_changes_between_members_as_percent_of_their_mean_size": 66.7}}}, {"quantity": "the rise of the vacuum level over the slab's inside, in eV", "methods_and_checks": ["r²SCAN+rVV10, on the lowest structures that a search on learned potentials and DFT's relaxations found. A mean or a change counts from the starting surface. RPBE, rev-vdW-DF2 and HSE06 are single points on the r²SCAN+rVV10 structures and lattice, and of those only rev-vdW-DF2 has dispersion. The cell keeps the untreated lattice, so a modified layer can be strained. Energies have no zero-point, thermal or spin–orbit terms, and none is a barrier. These values haven't been checked against measurements. A rebuilt layer's shift of levels depends on the structure that its search ended in, which all the methods share. In 76 such layers a second search moved it by a mean 22% (0.24 eV) in r²SCAN+rVV10, and by up to 2 eV, with a change of sign. It moved 78 plain overlayers' shifts by a mean 4%, and seven of those by 0.05 to 0.5 eV."], "members": [{"member": "bare monoclinic HfO₂(-111), at 3.1 per nm²", "r²SCAN+rVV10": 0.37, "RPBE": 0.38, "rev-vdW-DF2": 0.32, "HSE06": 0.43}, {"member": "bare monoclinic ZrO₂(-111), at 3.0 per nm²", "r²SCAN+rVV10": -0.23, "RPBE": -0.18, "rev-vdW-DF2": -0.23, "HSE06": -0.22}], "agreement": {"margin": 0.03, "all methods": {"on_each_member's_sign": {"agree": 2, "disagree": 0}, "on_each_pair's_order": {"agree": 1, "disagree": 0}}, "RPBE against r²SCAN+rVV10": {"on_each_member's_sign": {"agree": 2, "disagree": 0}, "on_each_pair's_order": {"agree": 1, "disagree": 0}, "mean_difference": 0.03, "mean_absolute_difference_as_percent_of_the_mean_size": 10.0, "mean_absolute_difference_in_changes_between_members_as_percent_of_their_mean_size": 6.7}, "rev-vdW-DF2 against r²SCAN+rVV10": {"on_each_member's_sign": {"agree": 2, "disagree": 0}, "on_each_pair's_order": {"agree": 1, "disagree": 0}, "mean_difference": -0.025, "mean_absolute_difference_as_percent_of_the_mean_size": 8.3, "mean_absolute_difference_in_changes_between_members_as_percent_of_their_mean_size": 8.3}, "HSE06 against r²SCAN+rVV10": {"on_each_member's_sign": {"agree": 2, "disagree": 0}, "on_each_pair's_order": {"agree": 1, "disagree": 0}, "mean_difference": 0.035, "mean_absolute_difference_as_percent_of_the_mean_size": 11.7, "mean_absolute_difference_in_changes_between_members_as_percent_of_their_mean_size": 8.3}}}]}